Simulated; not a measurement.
{"formula": "Ta4Nb4Au", "space_group": "I4/mmm", "property": "plasma frequency and Fermi velocity", "method": {"name": "r²SCAN", "program": "The DFT code and BoltzTraP2 26.3.1", "known_error": "In our tests on 28 metals, its plasma frequencies missed the measured ones by 13% in the median and were mostly too high, most of all in the magnets Fe and FeSn, at 1.7 and 2.6 times the measured."}, "notes": ["BoltzTraP2 interpolated the bands from 828 irreducible k-points. The sums over the Fermi surface are at 300 K, without spin–orbit coupling. The plasma frequency is Drude's, unscreened. All electrons are taken to have one mean free path λ, which isn't calculated. Correlations that make electrons heavier are left out."], "values": {"plasma_frequency_eV": 4.74, "rms_fermi_velocity_1e5_m_per_s": 4.4, "resistivity_times_mean_free_path_1e-16_ohm_m2": 10.4, "lowest_plasma_frequency_eV": 4.2, "highest_plasma_frequency_eV": 5.68, "resistivity_times_mean_free_path_along_best_axis_1e-16_ohm_m2": 7.27, "resistivity_times_mean_free_path_along_worst_axis_1e-16_ohm_m2": 13.2}, "structure": {"cell": {"a": 9.701, "c": 3.421}, "sites": [["Ta", "8h", 0.3319, 0.3319, 0], ["Nb", "8i", 0.3315, 0, 0], ["Au", "2a", 0, 0, 0]], "relaxed_in": "r²SCAN", "starting_structure": "a guess, made by putting other elements into another crystal's structure, and relaxing or resizing it with learned potentials"}, "ground_state": {"method": "r²SCAN", "program": "dft", "energy_above_hull_meV_per_atom": 3, "magnetic_order": "none"}, "notes_on_the_results": {"notes": ["The plasma frequency is 4.20 eV in the ab plane and 5.68 along c, with a root mean square of 4.74. On their own k-mesh, these sums have 0.80 states per eV and atom at the Fermi level.", "The resistivity times λ is 13.2 × 10⁻¹⁶ Ω m² in the ab plane and 7.27 along c, with a harmonic mean of 10.4."]}, "run_times": {"this_property": ["r²SCAN single point with band energies (9 atoms, 375 k-points, bands at 78 k-points): 19 s on 4 vCPUs (AMD EPYC).", "r²SCAN single point with band energies, 6 runs (9 atoms, 375 k-points): from 9 s (bands at 134 k-points) to 21 s (bands at 828 k-points) on 16 vCPUs (AMD EPYC), summing to 80 s.", "BoltzTraP2, band interpolation and Boltzmann transport, 4 runs (9 atoms, 9 bands): from 4 s (78 irreducible k-points) to 9 s (828 irreducible k-points) on 4 vCPUs (Intel Xeon), summing to 23 s.", "Together these used 24 vCPU-minutes."]}}